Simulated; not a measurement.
{"series": "Core-level shifts of the host's atoms around a guest on a site of Si next to O on a site of N in β-Si₃N₄", "what_changes": "the guest and the charge, and with them at times the shape or the kind of site", "about": "These values are gathered from the members' own records, and the series may have further members that aren't given here. A pair of members is compared in the methods that have both. The methods disagree on it if two put it in opposite orders, each by more than any stated margin, and it's otherwise too close to tell if one is within that margin. Signs are counted likewise. A percentage is null where the mean size is within the margin. Agreement between methods doesn't show that they're right.", "quantities": [{"quantity": "the N 1s shift of any N that is bonded to H, or else of the defect's own N, or else of the one whose bonds it changes most, or if our count of bonds finds none, of the one within 5.5 Å that has the largest initial-state shift, against its own site in the perfect crystal (or, if it's on none, the mean of the sites), in eV", "methods_and_checks": ["Each is a ΔSCF shift in VASP, with a whole core hole, on r²SCAN's structure in a cell of 168 sites, and is positive for a higher binding energy. A small v is a vacancy. This method missed its lab check: r²SCAN's shifts of hosts' atoms were a mean 56% off those measured for the same bonds at surfaces, at interfaces and in films, mostly too large at charged defects and too small at neutral ones, and its shifts of guests were 89% off. That of Si–H in silicon had the wrong sign, and no metal's line was checked."], "members": [{"member": "Al_Si–O_N(0)", "note": "The N is on or near a site of its own, 1.8 Å from the nearest part of the defect, and has 2 Si at 1.69 to 1.70 Å and 1 Al at 1.81 Å. The site of N that holds O is of kind 2 of 2, which has 3 Si at 1.73 Å in the perfect crystal.", "r²SCAN": -0.76, "HSE06": -0.77, "PBEsol": -0.72}, {"member": "C_Si–O_N(+1)", "note": "The N is on or near a site of its own, 1.4 Å from the nearest part of the defect, and has 1 C at 1.40 Å and 2 Si at 1.81 to 1.84 Å. The site of N that holds O is of kind 2 of 2, which has 3 Si at 1.73 Å in the perfect crystal.", "r²SCAN": 1.79, "HSE06": 1.82, "PBEsol": 1.7}, {"member": "Ge_Si–O_N(+1)", "note": "The N is on or near a site of its own, 1.8 Å from the nearest part of the defect, and has 2 Si at 1.73 to 1.74 Å and 1 Ge at 1.79 Å. The site of N that holds O is of kind 2 of 2, which has 3 Si at 1.73 Å in the perfect crystal.", "r²SCAN": 0.76, "HSE06": 0.79, "PBEsol": 0.76}, {"member": "Hf_Si–O_N(+1)", "note": "The N is on or near a site of its own, 2.0 Å from the nearest part of the defect, and has 2 Si at 1.70 to 1.71 Å and 1 Hf at 1.97 Å. The site of N that holds O is of kind 2 of 2, which has 3 Si at 1.73 Å in the perfect crystal. Another N's initial-state shift in r²SCAN is the other way, +1.44 eV against this one's -0.01.", "r²SCAN": -0.22, "HSE06": -0.21, "PBEsol": -0.19}, {"member": "Mg_Si–O_N(-1)", "note": "The N is on or near a site of its own, 1.9 Å from the nearest part of the defect, and has 2 Si at 1.65 Å and 1 Mg at 1.93 Å. The site of N that holds O is of kind 2 of 2, which has 3 Si at 1.73 Å in the perfect crystal.", "r²SCAN": -2.15, "HSE06": -2.17, "PBEsol": -2.05}], "agreement": {"margin": 0.1, "all methods": {"on_each_member's_sign": {"agree": 5, "disagree": 0}, "on_each_pair's_order": {"agree": 10, "disagree": 0}}, "HSE06 against r²SCAN": {"on_each_member's_sign": {"agree": 5, "disagree": 0}, "on_each_pair's_order": {"agree": 10, "disagree": 0}, "mean_difference": 0.008, "mean_absolute_difference_as_percent_of_the_mean_size": 1.8, "mean_absolute_difference_in_changes_between_members_as_percent_of_their_mean_size": 1.5}, "PBEsol against r²SCAN": {"on_each_member's_sign": {"agree": 5, "disagree": 0}, "on_each_pair's_order": {"agree": 10, "disagree": 0}, "mean_difference": 0.016, "mean_absolute_difference_as_percent_of_the_mean_size": 4.6, "mean_absolute_difference_in_changes_between_members_as_percent_of_their_mean_size": 4.5}}}, {"quantity": "the Si 2p shift of the defect's own Si, or else of the one whose bonds it changes most, or if our count of bonds finds none, of the one within 5.5 Å that has the largest initial-state shift, against its own site in the perfect crystal (or, if it's on none, the mean of the sites), in eV", "methods_and_checks": ["Each is a ΔSCF shift in VASP, with a whole core hole, on r²SCAN's structure in a cell of 168 sites, and is positive for a higher binding energy. A small v is a vacancy. This method missed its lab check: r²SCAN's shifts of hosts' atoms were a mean 56% off those measured for the same bonds at surfaces, at interfaces and in films, mostly too large at charged defects and too small at neutral ones, and its shifts of guests were 89% off. That of Si–H in silicon had the wrong sign, and no metal's line was checked. In our tests on a few gas molecules, the frozen core of this PAW file for Si made Si 2p shifts about 10% larger than all-electron ΔSCF's in PySCF with bonds to F or Cl, and about 20% with bonds to O."], "members": [{"member": "B_Si–O_N(0)", "note": "The Si is on or near a site of its own, 1.6 Å from the nearest part of the defect, and has 1 O at 1.65 Å and 3 N at 1.73 Å. The site of N that holds O is of kind 2 of 2, which has 3 Si at 1.73 Å in the perfect crystal.", "r²SCAN": 0.31, "HSE06": 0.3, "PBEsol": 0.28}, {"member": "C_Si–O_N(-1)", "note": "The Si is on or near a site of its own, 1.6 Å from the nearest part of the defect, and has 1 O at 1.63 Å and 3 N at 1.72 to 1.73 Å. The site of N that holds O is of kind 1 of 2, which has 3 Si at 1.73 to 1.74 Å in the perfect crystal.", "r²SCAN": -0.21, "HSE06": -0.22, "PBEsol": -0.23}, {"member": "Ge_Si–O_N(-1)", "note": "The Si is on or near a site of its own, 1.6 Å from the nearest part of the defect, and has 1 O at 1.63 Å and 3 N at 1.73 to 1.74 Å. The site of N that holds O is of kind 2 of 2, which has 3 Si at 1.73 Å in the perfect crystal.", "r²SCAN": -0.1, "HSE06": -0.11, "PBEsol": -0.12}, {"member": "Hf_Si–O_N(-3)", "note": "The Si is on or near a site of its own, 1.6 Å from the nearest part of the defect, and has 1 O at 1.65 Å and 3 N at 1.75 Å. The empty site of N is of kind 1 of 2, which has 3 Si at 1.73 to 1.74 Å in the perfect crystal.", "r²SCAN": -1.72, "HSE06": -1.72, "PBEsol": -1.68}], "agreement": {"margin": 0.1, "all methods": {"on_each_member's_sign": {"agree": 3, "disagree": 0, "too_close_to_tell": 1}, "on_each_pair's_order": {"agree": 6, "disagree": 0}}, "HSE06 against r²SCAN": {"on_each_member's_sign": {"agree": 3, "disagree": 0, "too_close_to_tell": 1}, "on_each_pair's_order": {"agree": 6, "disagree": 0}, "mean_difference": -0.0075, "mean_absolute_difference_as_percent_of_the_mean_size": 1.3, "mean_absolute_difference_in_changes_between_members_as_percent_of_their_mean_size": 0.5}, "PBEsol against r²SCAN": {"on_each_member's_sign": {"agree": 3, "disagree": 0, "too_close_to_tell": 1}, "on_each_pair's_order": {"agree": 6, "disagree": 0}, "mean_difference": -0.0075, "mean_absolute_difference_as_percent_of_the_mean_size": 4.7, "mean_absolute_difference_in_changes_between_members_as_percent_of_their_mean_size": 3.4}}}]}